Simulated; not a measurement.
{"series": "The size of Cr on a site of Ga in crystals with a gap, at the charge +2", "what_changes": "the host", "about": "These values are gathered from the members' own records, and the series may have further members that aren't given here. A pair of members is compared in the methods that have both. The methods disagree on it if two put it in opposite orders, each by more than any stated margin, and it's otherwise too close to tell if one is within that margin. Signs are counted likewise. A percentage is null where the mean size is within the margin. Agreement between methods doesn't show that they're right.", "quantities": [{"quantity": "the relaxation volume with the Fermi level tied to the conduction band's edge, in Å³", "methods_and_checks": ["Plane-wave PAW DFT, from supercells' stresses, with each method on its own lattice. Against measurements, and as a share of their mean size, HSE06 missed the volumes of 12 dopants in Si, Ge, GaAs and diamond by 20% on average, the pressure shifts of 16 levels in Si, Ge, GaAs and InP by 19%, and the traceless dipoles of 6 defects in Si and diamond by 26%, with every clear sign right. Most of those levels' shifts are largely the band's own. No other host was checked, and so no oxide or nitride."], "members": [{"member": "crystalline InGaZnO4 with Ga and Zn ordered", "HSE06": 12.1, "DD-r²SCAN": 11.8, "r²SCAN": 11.4}, {"member": "β-Ga2O3", "HSE06": 16.1, "DD-r²SCAN": 15.4, "r²SCAN": 15.3}], "agreement": {"margin": 0.7, "all methods": {"on_each_member's_sign": {"agree": 2, "disagree": 0}, "on_each_pair's_order": {"agree": 1, "disagree": 0}}, "DD-r²SCAN against HSE06": {"on_each_member's_sign": {"agree": 2, "disagree": 0}, "on_each_pair's_order": {"agree": 1, "disagree": 0}, "mean_difference": -0.5, "mean_absolute_difference_as_percent_of_the_mean_size": 3.5, "mean_absolute_difference_in_changes_between_members_as_percent_of_their_mean_size": 10.0}, "r²SCAN against HSE06": {"on_each_member's_sign": {"agree": 2, "disagree": 0}, "on_each_pair's_order": {"agree": 1, "disagree": 0}, "mean_difference": -0.75, "mean_absolute_difference_as_percent_of_the_mean_size": 5.3, "mean_absolute_difference_in_changes_between_members_as_percent_of_their_mean_size": 2.5}}}]}